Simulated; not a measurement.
{"formula": "Gd3Bi5O12", "space_group": "I-43m", "property": "orbital make-up of the electronic states", "method": {"name": "r²SCAN, with Löwdin's projections of the states", "program": "our DFT code", "known_error": "In our tests on 61 crystals, our DFT code and VASP agreed within 0.05 eV on a centre and 1 point on a share nine times in ten, but another choice of orbitals often changes a share by 10 to 60% of itself, and typically moves a centre by 0.1 eV, or by 0.3 for an early metal's d and 0.7 for a metal's p."}, "notes": ["Our DFT code projects the states on free atoms' orbitals, made orthogonal by Löwdin's method, and our own script averages over energy, so counts and shares are approximate.", "A shell's centre is the mean energy of the middle 80% of its filled states, over all its element's atoms, and its marks are the means around their 10% and 90% points. Its count includes its share of the bonds, so a formally empty shell has one too.", "What a shell has below the lowest energy that is counted, as in the 2s bands of N, O and F, is left out, so its count can be short.", "r²SCAN puts Gd's filled 4f states about 3 eV too high, and its empty ones too low.", "Energies are from the valence-band top, and states are counted down to −12 eV, or −17 for Bi 6s. A shell may have gaps between its marks, so its centre is a mean and needn't be a level. Weight in a distant band can pull a mark far out, and the centre too.", "The shares of the highest filled and the lowest empty state are means over any states that are degenerate with them. Those within 0.3 eV can differ, since a flatter band nearby can outweigh that state.", "The rest of the states lies in shells that aren't named, such as most elements' outer s, or in no orbital, as between the atoms. Most metals' empty p shells aren't projected on, so their neighbours' counts and shares take in part of that weight.", "The d shell of Gd is wide enough to take in part of the neighbours' states, so its weight in the filled states can be too high.", "These states are calculated without spin–orbit coupling, which would split Bi 6p and Gd 4f.", "The remaining notes are on the crystal's structure and ground state.", "With spin–orbit coupling a gap in r²SCAN is usually too narrow, so it needn't be nearer the real one than the gap without.", "r²SCAN can choose the wrong magnetic order, or give one to a crystal that really has none."], "caution": "The crystal's structure or ground state is in some doubt; see the notes after the results.", "structure": {"cell": {"a": 11.077}, "sites": [["Gd", "12d", 0.25, 0.5, 0], ["Bi", "8c", 0.24, 0.24, 0.24], ["Bi", "12e", 0.2811, 0, 0], ["O", "24g", 0.1048, 0.1048, 0.395], ["O", "24g", 0.1374, 0.1374, 0.6561]], "relaxed_in": "r²SCAN", "starting_structure": "a guess, made by putting other elements into a known structure and scaling its cell"}, "values": {"filled_shells": {"Gd 5d": {"electrons_per_atom": 1.1, "centre_eV": -2.56, "lower_mark_eV": -4.4, "upper_mark_eV": -0.9}, "Gd 4f": {"electrons_per_atom": 7.1, "centre_eV": -2.32, "lower_mark_eV": -2.7, "upper_mark_eV": -1.7}, "Bi 6s": {"electrons_per_atom": 1.6, "centre_eV": -8.07, "lower_mark_eV": -9.6, "upper_mark_eV": -1.3}, "Bi 6p": {"electrons_per_atom": 1.6, "centre_eV": -3.0, "lower_mark_eV": -4.6, "upper_mark_eV": -0.7}, "O 2p": {"electrons_per_atom": 5.0, "centre_eV": -1.99, "lower_mark_eV": -4.4, "upper_mark_eV": -0.5}}, "shares_within_0.3_eV_of_the_valence_band_top_percent": {"O 2p": 73, "Bi 6p": 11, "Bi 6s": 11, "Gd 4f": 2, "Gd 5d": 1, "the rest": 2}, "shares_within_0.3_eV_of_the_conduction_band_bottom_percent": {"Bi 6p": 51, "O 2p": 22, "Bi 6s": 7, "Gd 5d": 4, "Gd 4f": 2, "the rest": 14}, "shares_of_the_highest_filled_state_percent": {"O 2p": 76, "Bi 6p": 11, "Bi 6s": 9, "Gd 4f": 2, "the rest": 2}, "shares_of_the_lowest_empty_state_percent": {"Bi 6p": 53, "O 2p": 19, "Bi 6s": 7, "Gd 5d": 5, "Gd 4f": 1, "the rest": 15}, "other_spins_edge_below_the_valence_band_top_eV": 0.04, "other_spins_edge_above_the_conduction_band_bottom_eV": 0.01, "top_and_bottom_have_opposite_spins": false}, "ground_state": {"method": "r²SCAN", "program": "our DFT code", "energy_above_hull_meV_per_atom": 0, "magnetic_order": "ferrimagnetic", "kind_of_order_is_decided_in_this_method": false}, "notes_on_the_results": {"notes": ["The remaining notes are on the crystal's structure and ground state.", "The magnetic order is undecided, since the lowest states are too close to rank with confidence.", "The gap depends on the order: in r²SCAN and on the same k-points, another state, with opposed spins and no net moment, has a gap that is 0.06 eV wider.", "The ground state's band edges weren't searched for again with spin–orbit coupling, so its gap with that may be too wide.", "Without spin–orbit coupling, a wide gap in r²SCAN of an oxide of Bi is typically within about 10% of the measured edge of absorption."]}, "run_times": {"this_property": ["Our DFT code, r²SCAN single point with density of states (40 atoms, 4×4×4 k-mesh, 7×7×7 k-mesh for the density of states, spin-polarised): 8.6 min on 16 vCPUs (AMD EPYC)."]}}